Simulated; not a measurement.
{"reaction": "RuO(C2H5)F3 + Zn(C2H5)2 → RuO(C2H5)2F2 + Zn(C2H5)F", "what": "Exchange of ligands in the gas: F on Ru changes places with C2H5 on the Zn of Zn(C2H5)2.", "about": "One reaction of two uncharged molecules in the gas. The first is a precursor for atomic layer or chemical vapour deposition, a fragment of one or the product of its earlier exchanges, and the other a co-reactant, etchant, by-product or radical that it may meet. Such reactions run where doses overlap, and are only analogues of those on a surface. The reaction was listed by rule, so the same pair may react faster in another way, and its molecules may never have been made. Each is taken as a monomer, though some, such as BH3 and many of Al's, dimerise. Formulas show which atoms are joined, and no multiple bonds.", "method": {"program": "PySCF 2.15.1, in Gaussian basis sets with density fitting. Elements beyond Kr have scalar-relativistic core potentials, and lighter ones no relativity.", "search": "The learned potential OrbMol-v2 searched each molecule's shapes, conformers and spins. It sought the path from random guesses with the bonds half made, and by drawing the free molecules together, and followed each saddle down on both sides. Isomers of one complex are taken to interconvert freely.", "structures": "The lowest few forms of each molecule and the lowest path's saddles were relaxed in ωB97X-D3(BJ), in def2-TZVP with def2-SVP on C and H. So were that path's intermediates, and the reactants' complex and the deepest one where the potential binds them by over 34 kJ/mol, in one whole spin. That functional also gave the harmonic vibrations (by finite differences), the dipoles, the Mayer bond orders and the Hirshfeld charges, whose free atoms are spherical, spin-restricted Hartree–Fock ones.", "energies": "Single points on those structures in def2-TZVPD, with no counterpoise correction. ωB97M-V is the main method, and each molecule has the spin that is lowest in it. Open shells are unrestricted, and so is a singlet saddle, pair's complex or molecule with a partly filled d shell, where ωB97X-D3(BJ) finds that lower. Those states were tested for stability only in that functional, from which the others start. The d⁰ molecules of Cr, Ru and Os were tested too, unless a doubt says otherwise, but are taken as open shells only where all four functionals prefer that by 8 kJ/mol or more, since exact exchange favours it. Other singlet molecules are restricted and untested. r²SCAN has no exact exchange, and usually puts barriers too low. Spin–orbit coupling is left out, but for the levels of free O, OH and halogen atoms, which are from separate first-order PBE0 runs in our DFT code.", "CCSD(T)": "On restricted Hartree–Fock orbitals with a frozen core, in def2-TZVPP, plus MP2's change on going to def2-QZVPP. It isn't extrapolated to a complete basis. Transition metals' outer s and p shells, and the d shells of Ga to Br and In to I, are correlated in these valence bases with no counterpoise correction, which overbinds their saddles and complexes (by up to 26 kJ/mol, or 39%, in a few tests in MP2).", "thermal_terms": "Ideal gases at 1 bar, of rigid rotors with unscaled harmonic vibrations, each in one conformer. The entropy of modes under about 100 cm⁻¹ is damped by Grimme's formula. All the methods share these terms."}, "known_errors": ["Against measurements on small molecules, ωB97M-V missed three of our five marks. Its reaction enthalpies are off by 7 kJ/mol on average (8%) in 27 cases with no transition metal, which passed, and by 20 (24%) in 14 with one, which missed. Its 16 rates of abstraction are off threefold on average, which passed. Its 12 other rates are off twentyfold, and their changes between like cases by 106%, which missed. The worst are its only two of transition metals: Ti(NMe2)4 with NH3 is ten million times too slow, for no known reason, and Fe(CO)4 with H2, which changes spin, 20,000 times too fast. Its 20 activation energies are off by 7 kJ/mol (42%), which missed. In that order CCSD(T), which lacks that Ti case, is off by 6%, 16%, elevenfold, eightfold and 21%. Four more cases have no calculated rate. Nearly all the rates are of silanes and germanes, and none is of Mo, W, Ru, Rh or Ir, nor of an exchange between centres, a silylation, an addition to an oxo or a transfer of O.", "In 47 random cases with a rate, most of them small, a separate search from other random starts gave one over ten times higher in 1 (2%), by 300,000 times, and over ten times lower in 2.", "DFT refines only the potential's lowest saddle for a stage, unless that fails. "], "molecules": {"RuO(C2H5)F3": {"spin": "singlet", "reacting_bonds": ["Ru–F 1.84 Å, order 0.78"], "charges_e": ["Ru +0.87"], "dipole_D": 3.66, "symmetry_number": 1}, "Zn(C2H5)2": {"spin": "singlet", "reacting_bonds": ["Zn–C 1.96 Å, order 0.97"], "charges_e": ["Zn +0.48"], "dipole_D": 0.13, "symmetry_number": 2}, "RuO(C2H5)2F2": {"spin": "singlet", "reacting_bonds": ["Ru–C 2.05 Å, order 0.95"], "charges_e": ["Ru +0.76"], "dipole_D": 1.72, "symmetry_number": 2}, "Zn(C2H5)F": {"spin": "singlet", "reacting_bonds": ["Zn–F 1.76 Å, order 0.79"], "charges_e": ["Zn +0.56"], "dipole_D": 2.9, "symmetry_number": 1}}, "reaction_enthalpy_at_298_K_kJ_mol": {"ωB97M-V": -143.1, "PW6B95-D3(BJ)": -147.9, "PBE0-D3(BJ)": -141.7, "r²SCAN-D4": -131.8, "CCSD(T)": -146.6, "range": "16.1 kJ/mol, 11% of their mean size", "signs": "agree"}, "of_which_zero_point_kJ_mol": 3.8, "reaction_entropy_at_298_K_J_mol_K": -21.3, "ωB97M-V_reaction_free_energy_at_1_bar_kJ_mol": {"100 °C": -135.4, "200 °C": -133.8, "300 °C": -132.2, "400 °C": -130.7}, "paths": [{"whole_spin": "singlet", "tries": 208, "path": "The lowest found, which DFT didn't confirm whole, so it has no rate. A lower one may exist.", "stages": [{"no_saddle_in_DFT": "The potential has one between the reactants' complex and the products' complex. DFT converged no saddle from it.", "electronic_energy_of_the_potentials_saddle_over_the_free_reactants_kJ_mol": {"ωB97M-V": -12.3, "PW6B95-D3(BJ)": -13.5, "PBE0-D3(BJ)": -1.4, "r²SCAN-D4": -23.6, "range": "22.2 kJ/mol, 175% of their mean size", "signs": "too near zero to tell"}}], "lowest_complexes_found": [{"what": "the products' complex", "enthalpy_over_the_free_reactants_at_298_K_kJ_mol": {"ωB97M-V": -220.5, "PW6B95-D3(BJ)": -218.7, "PBE0-D3(BJ)": -196.1, "r²SCAN-D4": -203.2, "range": "24.4 kJ/mol, 12% of their mean size", "signs": "agree"}, "entropy_at_298_K_J_mol_K": -187.5, "parting": ["Ru–F 2.19 Å, order 0.39", "Zn–C 4.09 Å, order 0.00"], "forming": ["Ru–C 2.09 Å, order 0.95", "Zn–F 1.96 Å, order 0.35"], "other_bonds_between_the_two": ["F–Zn 2.11 Å, order 0.23", "F–Zn 2.15 Å, order 0.20"], "charge_on_the_first_reactants_atoms_e": -0.25}]}], "run_times": ["search over shapes, conformers and spins, with the learned potential OrbMol-v2, 4 runs (9 to 18 atoms): 17 to 109 s each on 4 vCPUs (AMD EPYC).", "ωB97X-D3(BJ) relaxations and vibrations, and single points in four functionals, in PySCF, 2 runs (12 to 15 atoms): 303 to 3,334 s each on 8 vCPUs (AMD EPYC).", "ωB97X-D3(BJ) relaxations and vibrations, and single points in four functionals, in PySCF (18 atoms): 3,962 s on 16 vCPUs (AMD EPYC).", "ωB97X-D3(BJ) relaxations and vibrations, and single points in four functionals, in PySCF (9 atoms): 162 s on 4 vCPUs (AMD EPYC).", "search for a reaction's path, with the learned potential OrbMol-v2, 2 runs (27 atoms): 1,072 to 1,189 s each on 16 vCPUs (AMD EPYC).", "ωB97X-D3(BJ) saddle search and vibrations, and single points in four functionals, in PySCF (27 atoms): 46,562 s on 16 vCPUs (AMD EPYC).", "ωB97X-D3(BJ) relaxation of a complex, its vibrations, and single points in four functionals, in PySCF (27 atoms): 4,530 s on 16 vCPUs (Intel Xeon).", "CCSD(T) in a triple-zeta basis, and MP2 in that and a quadruple-zeta one, in PySCF, 2 runs (12 to 15 atoms): 1,568 to 2,388 s each on 16 vCPUs (AMD EPYC, Intel Xeon).", "CCSD(T) in a triple-zeta basis, and MP2 in that and a quadruple-zeta one, in PySCF (18 atoms): 5,585 s on 32 vCPUs (Intel Xeon).", "CCSD(T) in a triple-zeta basis, and MP2 in that and a quadruple-zeta one, in PySCF (9 atoms): 430 s on 8 vCPUs (AMD EPYC)."]}